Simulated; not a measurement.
{"formula": "Ba3Sr2Ti5O15", "space_group": "C2/m", "property": "the electronic and static permittivities, Born charges and optical vibrations at Γ", "method": {"name": "the dielectric response, starting from the crystal as relaxed in r²SCAN+D3", "program": "our DFT code", "run_in": "r²SCAN+D3", "as_run": ["Our DFT code calculated the response to a field and the vibrations at Γ by perturbation theory in r²SCAN+D3, for the relaxed crystal."], "by_quantity": ["birefringence: r²SCAN+D3, of the electrons alone, at long wavelengths; in size", "refractive index: r²SCAN+D3, of the electrons alone, at long wavelengths"], "in_general": "Perturbation theory gives the electronic permittivity and, except in most magnets, the Born charges. Where it can't take the ground state's functional, another stands in. Harmonic vibrations give the ions' part. Against measurements, r²SCAN's electronic permittivity was typically 5% off (HSE06's 2%), at worst 31% high or 66% low, and the top frequency 3%. Across 120 crystals, r²SCAN's static permittivity was typically 4% off below 20, and 21% above. Our DFT code gives the electrons' response and force constants. A repeat uses VASP. Our own scripts take slopes where runs give only forces or Berry phases, impose symmetry and sum rules, find the modes, and apply Gonze and Lee's formulas.", "caveats": ["The real crystal has Ba and Sr at random. This is an ordered model of it, in a supercell of five formula units, which isn't cubic."]}, "notes": ["Our DFT code calculated the response to a field and the vibrations at Γ by perturbation theory in r²SCAN+D3, for the relaxed crystal."], "caution": "Some of these results are doubtful; see the notes after them.", "structure": {"cell": {"a": 16.739, "b": 5.585, "c": 6.84, "beta": 105.8}, "sites": [["Ba", "2a", 0, 0, 0], ["Ba", "4i", 0.4002, 0, 0.6016], ["Sr", "4i", 0.1997, 0, 0.8005], ["Ti", "2c", 0, 0, 0.5], ["Ti", "4i", 0.2011, 0, 0.2999], ["Ti", "4i", 0.3978, 0, 0.0995], ["O", "2b", 0, 0.5, 0], ["O", "4f", 0.25, 0.25, 0.5], ["O", "4i", 0.1006, 0, 0.3998], ["O", "4i", 0.2993, 0, 0.1987], ["O", "8j", 0.0523, 0.2475, 0.7003], ["O", "8j", 0.1533, 0.2504, 0.0972]], "relaxed_in": "r²SCAN+D3", "starting_structure": "a guess, made by putting Sr on some of the Ba sites of a supercell of BaTiO3"}, "values": {"electronic_permittivity": 5.87, "static_permittivity": null, "refractive_index": 2.424, "birefringence": 0.003, "lowest_optical_vibration_at_Γ_in_cm⁻¹": -156, "highest_vibration_at_Γ_without_the_longitudinal_shift_in_cm⁻¹": 780, "highest_vibration_at_Γ_with_the_longitudinal_shift_in_cm⁻¹": 780}, "notes_on_the_results": {"notes": ["Electronic permittivity ε∞, with the ions held: 5.87 along b, and from 5.87 to 5.88 in the plane of a and c, with a mean of 5.87. Well below the gap and above the vibrations, the mean gives a refractive index of 2.424, and the birefringence is 0.003.", "Born charges in e, as means over directions, with their range over an element's sites: Ba +2.73 to +2.74, Sr +2.54, Ti +7.13 to +7.21, O −3.30 to −3.26.", "The static permittivity is too unsure to count as a result. A vibration at Γ is imaginary, at 156i cm⁻¹, so in r²SCAN+D3 the crystal would distort, unless zero-point motion or heat holds it. The ions' response holds only at a minimum. Moving the atoms along the vibration at 156i cm⁻¹ would lower the space group to C2. From the electrons and the real vibrations alone, the static permittivity would be 8.49 along b, and from 8.47 to 8.75 in the plane of a and c, with a mean of 8.57.", "Optical vibrations at Γ, without the longitudinal shift, run from 156i to 780 cm⁻¹, and number 72. Other imaginary ones lie at 156i and 153i cm⁻¹. The lowest one's kinetic energy is 56% O and 43% Ti, and the highest one's 97% O. With the field that a long polar wave brings, the highest frequency in any direction is 780 cm⁻¹.", "By site, the lowest vibration's kinetic energy is 18% O5, 17% Ti2, 17% Ti3 and 17% O6."], "on_the_method": {"caveats": ["The static permittivity is too unsure to count as a result. A vibration at Γ is imaginary, at 156i cm⁻¹, so in r²SCAN+D3 the crystal would distort, unless zero-point motion or heat holds it.", "Other imaginary ones lie at 156i and 153i cm⁻¹."]}}, "run_times": {"this_calculation": ["Our DFT code, r²SCAN+D3 DFPT Γ-point phonons, permittivity and Born charges with their ground state (25 atoms, 60 k-points, further k-points of its own for the field's response): 2.3 min on 16 vCPUs (AMD EPYC)."]}}